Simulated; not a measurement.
{"property": "segregation of a dopant, solute or vacancy to a planar fault", "host": "W", "host_structure": "bcc", "fault": "top of the slip by 1/2[1 1 -1] on (1 1 2)", "guest": "Li on a site of W", "series": ["Guests on sites of W at the top of the slip by 1/2[1 1 -1] on (1 1 2) in bcc W"], "definition": "A segregation energy is that of the cell with the guest at a site, less that with it at the reference, 11.1 Å from the fault's middle. A negative one means that the fault binds the guest. The crystal has slipped by 0.43 of the vector, where its energy is highest, so a negative one lowers the barrier to slip.", "method": "r²SCAN, with plane waves and PAW, in a fixed periodic cell of 102 sites, in which the faults lie 22 Å apart and the guest 9.0 Å from its images. The learned potential PET-MAD, which knows no charge, relaxed 15 starts, with the guest or its neighbours pushed off each site. r²SCAN relaxed every atom, from each ideal site, keeping each start's symmetry, with each atomic plane's centre held sideways. The plane waves faded out smoothly about a cutoff of 330 eV, with Gaussian smearing of 0.2 eV, and energies are taken to zero width. It was relaxed on 4×4×1 k-points, and its energy is on 7×7×2. The DFT code's search for lower electronic states ran on each final structure, on the coarser mesh, and included magnetic ones. PBEsol and RPBE repeated the main sites as single points on r²SCAN's structures, at 330 and 330 eV. The structures were scaled by 0.995 for PBEsol and 1.009 for RPBE, which brings the pure host to that functional's own volume. There is no spin–orbit coupling, and no vibration or temperature. Neighbours are listed out to 3.35 Å, or to 1.22 times the nearest one's distance if that is more.", "known_errors": "These segregation energies haven't been checked against measurements. Wider or longer cells, or denser k-meshes, moved the energies of ten substitutional solutes in nonmagnetic elemental metals by 0.005 eV (5%) on average, and at most by 0.02. Larger cells weren't tried in compounds. A search with three times the starts and no symmetry changed one of 13 cases drawn at random, none of them an interstitial, by over 0.01 eV. That was Ni in TiN, by 0.06, which can leave its site in several directions. A metal's expansion is an estimate, corrected by the finer mesh's stress and a guessed stiffness, and can differ by 0.05 Å from its relaxed structure's.", "segregation_energy_on_the_site_nearest_the_fault's_middle_eV": {"r2SCAN": -0.697, "PBEsol": -0.566, "RPBE": -0.563}, "agreement": "The methods agree on the sign. They span 0.134, or 22% of their mean size.", "sites": [{"height_ang": -0.75, "segregation_energy_eV": {"r2SCAN": -0.697, "PBEsol": -0.566, "RPBE": -0.563}, "r2SCAN": {"without_the_guest": {"neighbours_ang": "2 W at 2.713, 5 W at 2.743, 1 W at 2.869, 3 W at 3.168", "bader_charge_e": -0.03}, "neighbours_ang": "1 W at 2.659, 2 W at 2.688, 2 W at 2.692, 1 W at 2.742, 1 W at 2.806, 1 W at 2.921, 1 W at 3.054, 2 W at 3.107", "move_off_the_site_ang": 0.09, "bader_charge_e": 0.82, "segregation_on_the_coarser_mesh_eV": -0.746}}, {"height_ang": -2.04, "segregation_energy_eV": {"r2SCAN": -0.18, "PBEsol": -0.077, "RPBE": -0.095}, "r2SCAN": {"without_the_guest": {"neighbours_ang": "1 W at 2.736, 4 W at 2.743, 2 W at 2.747, 1 W at 2.869, 1 W at 3.162, 4 W at 3.169", "bader_charge_e": 0.03}, "neighbours_ang": "2 W at 2.728, 2 W at 2.742, 2 W at 2.766, 1 W at 2.779, 1 W at 2.816, 2 W at 3.127, 1 W at 3.131, 1 W at 3.143, 1 W at 3.149", "move_off_the_site_ang": 0.02, "bader_charge_e": 0.83, "segregation_on_the_coarser_mesh_eV": -0.218}}, {"height_ang": -3.34, "segregation_energy_eV": {"r2SCAN": 0.132}, "r2SCAN": {"without_the_guest": {"neighbours_ang": "1 W at 2.732, 2 W at 2.738, 5 W at 2.745, 1 W at 3.158, 2 W at 3.163, 3 W at 3.170", "bader_charge_e": 0.01}, "neighbours_ang": "1 W at 2.719, 3 W at 2.739, 1 W at 2.752, 2 W at 2.758, 1 W at 2.768, 1 W at 3.105, 2 W at 3.128, 1 W at 3.136, 2 W at 3.143", "move_off_the_site_ang": 0.02, "bader_charge_e": 0.83, "segregation_on_the_coarser_mesh_eV": 0.09}}, {"height_ang": -9.8, "segregation_energy_eV": {"r2SCAN": 0.023}, "r2SCAN": {"without_the_guest": {"neighbours_ang": "8 W at 2.744, 6 W at 3.169", "bader_charge_e": 0.0}, "neighbours_ang": "2 W at 2.748, 6 W at 2.755, 2 W at 3.132, 4 W at 3.135", "move_off_the_site_ang": 0.0, "bader_charge_e": 0.83, "segregation_on_the_coarser_mesh_eV": 0.015}}, {"height_ang": -11.09, "role": "the reference", "stands_at_eV": 0.0, "r2SCAN": {"without_the_guest": {"neighbours_ang": "8 W at 2.744, 6 W at 3.169", "bader_charge_e": 0.0}, "neighbours_ang": "2 W at 2.748, 6 W at 2.755, 6 W at 3.134", "move_off_the_site_ang": 0.0, "bader_charge_e": 0.83}}], "relaxation_volume_at_the_reference_from_the_cell's_pressure_r2SCAN_ang3": -2.9, "clean_fault_r2SCAN": {"energy_mJ_per_m2": 2019, "expansion_along_the_normal_ang": 0.19, "volume_for_each_site_ang3": 16.05}, "perfect_crystal_r2SCAN": {"space_group": "Im-3m (229)", "unstrained_cell_to_which_the_indices_refer": {"a_ang": 3.169, "b_ang": 3.169, "c_ang": 3.169, "alpha": 90.0, "beta": 90.0, "gamma": 90.0}, "bulk_modulus_at_fixed_shape_and_sites_GPa": 319}, "structures_r2SCAN": {"about": "The atoms are those nearest the guest, in Å from it, with z along the fault's normal.", "cell_ang": [[0.0, -8.963, 0.0], [8.233, 4.482, 0.0], [0.65, -2.241, 22.181]], "at_a_height_of_-0.75_ang": ["Li 0.000 0.000 0.000", "W 0.937 -0.003 -2.489", "W -0.245 2.189 1.536", "W -0.877 2.253 -1.179", "W -0.244 -2.198 1.534", "W -0.878 -2.258 -1.179", "W -2.741 -0.002 0.068", "W 2.806 -0.003 0.060", "W 0.668 -0.004 2.843", "W -1.781 -0.003 -2.481", "W 1.841 2.207 -1.178", "W 1.837 -2.213 -1.178", "W -2.064 -0.003 2.884", "W 2.490 2.255 1.596", "W 2.499 -2.260 1.595", "W -2.958 -2.220 1.575", "W -2.962 2.216 1.576", "W 0.029 2.241 -3.777", "W 0.028 -2.246 -3.777", "W -3.620 2.235 -1.208", "W -3.620 -2.241 -1.210", "W 3.415 -0.004 2.846", "W 3.684 -0.004 -2.505", "W 0.069 4.476 0.079", "W -1.150 2.239 4.160", "W -1.150 -2.244 4.160", "W 1.590 2.235 4.167", "W 1.591 -2.241 4.166"], "at_the_reference": ["Li 0.000 0.000 0.000", "W 0.911 0.000 -2.592", "W -0.911 0.000 2.592", "W 0.914 -2.255 1.293", "W -0.914 2.255 -1.293", "W 0.912 2.254 1.294", "W -0.912 -2.254 -1.294", "W 2.756 0.000 0.000", "W -2.756 0.000 0.000", "W 1.812 0.000 2.555", "W -1.812 0.000 -2.555", "W 1.816 -2.214 -1.277", "W -1.816 2.214 1.277", "W 1.816 2.213 -1.277", "W -1.816 -2.213 1.277", "W 3.647 2.238 1.296", "W -3.647 -2.238 -1.296", "W 3.648 -2.238 1.296", "W -3.648 2.238 -1.296", "W -0.001 -2.244 -3.874", "W -3.658 0.000 2.580", "W 3.658 0.000 -2.580", "W 0.001 2.244 3.874", "W -0.001 2.243 -3.874", "W 0.001 -2.243 3.874", "W 0.000 4.482 0.000"]}, "run_times": ["r²SCAN relaxation of the perfect crystal, in the DFT code (1 atoms): 11 s on 8 vCPUs (AMD EPYC).", "r²SCAN single points of the perfect crystal, in the DFT code (17 atoms): 306 s on 8 vCPUs (AMD EPYC).", "r²SCAN relaxations and single points along a slip, in the DFT code, 2 runs (17 atoms): 165 to 1,400 s each on 16 vCPUs (AMD EPYC).", "a search of a guest's sites and forms on the learned potential PET-MAD (102 atoms): 45 s on 16 vCPUs (AMD EPYC).", "r²SCAN runs of the wide cell without a guest, in the DFT code, 2 runs (102 atoms): 218 to 457 s each on 16 vCPUs (AMD EPYC, AMD EPYC 9755).", "r²SCAN relaxation and single point of a guest at one site, in the DFT code, 5 runs (102 atoms): 1,349 to 2,479 s each on 16 vCPUs (AMD EPYC 9755, Intel Xeon 6975P-C).", "PBEsol search for the perfect crystal's volume, in the DFT code (1 atoms): 5 s on 8 vCPUs (AMD EPYC).", "PBEsol single points on r²SCAN's structures, in the DFT code, 3 runs (102 atoms): 641 to 1,012 s each on 16 vCPUs (AMD EPYC 9755, Intel Xeon 6975P-C, Intel Xeon Platinum 8375C).", "RPBE search for the perfect crystal's volume, in the DFT code (1 atoms): 5 s on 8 vCPUs (AMD EPYC).", "RPBE single points on r²SCAN's structures, in the DFT code, 3 runs (102 atoms): 717 to 837 s each on 16 vCPUs (AMD EPYC 9755, Intel Xeon Platinum 8488C)."]}